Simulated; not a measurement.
{"series": "The slip by [1 1 0] on (0 0 1) in B20 crystals", "what_changes": "the crystal", "about": "These values are gathered from the members' own records, and the series may have further members that aren't given here. A pair of members is compared in the methods that have both. The methods disagree on it if two put it in opposite orders, each by more than any stated margin, and it's otherwise too close to tell if one is within that margin. Signs are counted likewise. A percentage is null where the mean size is within the margin. Agreement between methods doesn't show that they're right.", "quantities": [{"quantity": "the highest energy on the straight path, in mJ/m²", "methods_and_checks": ["r²SCAN relaxed a member in the DFT code, with plane waves and PAW, and any other functional is a single point on that structure, scaled to its own volume but for HSE06 and TASK. The energy of slip hasn't been checked against measurements."], "members": [{"member": "CoSi", "note": "For 9 of the structures r²SCAN's search found a state with moments on most atoms of an element, of up to 1.0 μB, and up to 6.3 meV an atom lower. The host isn't a magnet, so that was taken as the functional's error, and the state without spin is given. Other structures kept more local moments, so their energies may be too low against these. r²SCAN gave atoms moments of up to 0.59 μB, though the host isn't a magnet. It tends to overstate metals' magnetism.", "r2SCAN": 2831.0, "PBEsol": 2913.0, "RPBE": 2458.0, "LDA": 2999.0}, {"member": "RhSi", "r2SCAN": 2120.0, "PBEsol": 2277.0, "RPBE": 1885.0, "LDA": 2308.0}], "agreement": {"margin": 5.0, "all methods": {"on_each_member's_sign": {"agree": 2, "disagree": 0}, "on_each_pair's_order": {"agree": 1, "disagree": 0}}, "PBEsol against r2SCAN": {"on_each_member's_sign": {"agree": 2, "disagree": 0}, "on_each_pair's_order": {"agree": 1, "disagree": 0}, "mean_difference": 120.0, "mean_absolute_difference_as_percent_of_the_mean_size": 4.8, "mean_absolute_difference_in_changes_between_members_as_percent_of_their_mean_size": 10.5}, "RPBE against r2SCAN": {"on_each_member's_sign": {"agree": 2, "disagree": 0}, "on_each_pair's_order": {"agree": 1, "disagree": 0}, "mean_difference": -304.0, "mean_absolute_difference_as_percent_of_the_mean_size": 12.3, "mean_absolute_difference_in_changes_between_members_as_percent_of_their_mean_size": 19.4}, "LDA against r2SCAN": {"on_each_member's_sign": {"agree": 2, "disagree": 0}, "on_each_pair's_order": {"agree": 1, "disagree": 0}, "mean_difference": 178.0, "mean_absolute_difference_as_percent_of_the_mean_size": 7.2, "mean_absolute_difference_in_changes_between_members_as_percent_of_their_mean_size": 2.8}}}]}